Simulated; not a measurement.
{"series": "Thermal ALD on CoSi₂(111) with SiH3N(CH3)2", "what_changes": "the metal's precursor", "about": "These values are gathered from the members' own records, and the series may have further members that aren't given here. A pair of members is compared in the methods that have both. The methods disagree on it if two put it in opposite orders, each by more than any stated margin, and it's otherwise too close to tell if one is within that margin. Signs are counted likewise. A percentage is null where the mean size is within the margin. Agreement between methods doesn't show that they're right.", "quantities": [{"quantity": "the lowest temperature at which the film grows, limited or not, in K", "methods_and_checks": ["Our own mean-field simulations of thermal ALD on one face of the film, every 25 °C from 50 to 650 °C, with rate constants from plane-wave DFT: rev-vdW-DF2's structures and vibrations, and each functional's single points. Doses are 10 Pa of the precursor for 2 s and 100 Pa of each co-reactant for 10 s. optB88-vdW is close kin to rev-vdW-DF2, and RPBE has no dispersion, which can give a molecule a false barrier to landing. The model has only the film's own surface and buries free carbon only where a quantity says so, so it can miss the decomposition that ends a real window. It assumes that by-products never return, so that an uphill cycle can run, that a dose of Si or B limits itself, and that just one layer of a compound film can react in a cycle, and mixes freely. It also assumes that H and a co-reactant's own species don't crowd the precursor's, though in DFT's layers they do. Many windows rest on that, so a note gives rev-vdW-DF2's value with shared crowding where it differs. Each cycle has its own list of steps, whose choice can change a carbon-bearing precursor's growth hundreds of times, and decide whether there is any. A full layer can jam, since a step's products need their whole size in it, which can give a false lack of growth. Growth can be very sensitive to those sizes: making one residue 7% smaller cut one cycle's a hundredfold, and giving fragments that differ only in H their own sizes, in place of one, moved some onsets by over 200 K, in several functionals alike. Growth counts as the film's where it's near its composition, the precursor doesn't go on depositing with its residues, and no one foreign solid stays favoured, with over one atom a nm² of its foreign elements on the face, through all the doses (in unlimited growth, the precursor's) of the last cycle, or of most of the last ones where they swing. One usually is after some dose, so a real film may be impure. Growth doesn't count as self-limited where a longer dose of the precursor, or of a co-reactant with Al or Zn, was found to raise the deposit steeply, to several layers. All four functionals put every checked deposition from a halide, a carbonyl or RuO4 too far uphill, by about half of its enthalpy's mean size, so a lack of growth, or etching, may be false even where they agree. This model missed our pass mark against published processes (70% of each outcome right, and temperatures within 50 K, better than guessing their median and 75% in order). So did an earlier version, whose cases guided its changes. It ran at its own doses, on flat faces, and is fitted to no case, but wasn't built blind to any. Growth counted, self-limited or not, at any temperature that the paper tried, unless one foreign solid stayed favoured. The figures are rev-vdW-DF2's. Its new cases are too few for a pass. Of 6 processes that grew the metal, it grew it in 3, but all of those are just old cases with one more dose. In 6 that grew an oxide or a nitride, it grew no metal, but nothing else either. For 7 precursors, its temperatures of decomposition were a mean 219 K from the published ones (42% of the absolute temperature; +162 K with its sign), or 120 K (23%; +40 K) if their carbon can become graphite, against 85 K for guessing their median. Many of the published ones are only upper bounds, and one is disputed. On the old cases, which are no test of the changes, it grew the metal in 19 of the 24 that did (RPBE in 4, and rev-vdW-DF2 in 2 if every adsorbate crowds every other), and wrongly in 3 of the 11 that didn't. It was off by 78 K (16%; +58 K) in 18 lowest reported temperatures of growth, against 47 K for guessing, and by 267 K (50%; +255 K) in 8 of decomposition, or 126 K (24%; +37 K) with graphite, against 86 K. Temperatures outside 50 to 650 °C count as those ends, and without graphite 9 of the 15 precursors didn't decompose below 650 °C. Most of the processes that grew the metal burn the ligands of Ru, Rh or Ir, and none confirms the model's growth from a chloride, or of a silicide or an aluminide. The model also missed our pass mark on published processes for Co, Cu, Ni, Pt, W and four nitrides, with no silicide or aluminide among them. They were listed beforehand, but the model was then changed after runs on closely related cycles, and a few weren't calculated. In rev-vdW-DF2 it grew the metal in 13 of 15 that did (7 if every adsorbate crowds every other, and 4 in RPBE), though two of those were only a Cu precursor's own decomposition. The count stayed at 13 until more of nitrogen's steps were added, which made it 14, but that came after these results had been seen, so the gain is no test. It grew the metal in just 2 of 12 more that had been set aside as poorer tests. It grew a conducting nitride in 2 of 10 that did, and only from 450 °C. Of 28 that gave an oxide, another nitride or nothing, it wrongly grew the conductor in 11 (4 with that crowding), and nothing in 14. With O₂ or O₃ as the only co-reactant, all 12 processes of Co, Cu, Ni and W really gave oxides, but it gave the metal in 7. It was off by a mean 122 K (23% of the absolute temperature; +89 K with its sign) in 11 lowest reported temperatures of growth, most of all on the nitrides, against 79 K for guessing their median. In 11 temperatures of decomposition, many only bounds and none on Cu or Ni, it was off by 264 K (51%; +264 K), or 135 K (26%; +84 K) with graphite, against 66 K. Those figures count as 650 °C the 2 that didn't grow below that, and the 7 that didn't decompose (1 with graphite)."], "members": [{"member": "Co(CH2CHCH2)(CO)3", "note": "None up to 923 K in rev-vdW-DF2, r²SCAN+rVV10 and RPBE. The cycles already deposit from 373 K in rev-vdW-DF2 (solid SiC), 498 K in r²SCAN+rVV10 (solid C) and 398 K in optB88-vdW (solid C), and only the favouring of that solid keeps this from counting. How much of it would form wasn't calculated. Any metal from the precursor by itself grows at this compound face's rates, though it would soon cover the face, so such growth may be false. The precursor's carbon has no sink in the model's main runs, so any that stays shuts the face, and limits the growth by assumption. A lack of deposition by the precursor alone, or a window's upper end, is therefore no sign that it's stable. In the other limit, if its carbon can also become graphite with no barrier, which may be too easy, the precursor alone first goes on depositing at 250 °C in rev-vdW-DF2. Only bare C atoms and chains become graphite, so any other fragments can jam the face, and delay that by over 100 K. In rev-vdW-DF2 at 400 °C a dose converts or removes nearly all of the main solid in the one layer within reach, so with a deeper reach it might go on.", "optB88-vdW": 873.0}, {"member": "Co(CO)3(NO)", "note": "None up to 923 K in rev-vdW-DF2, r²SCAN+rVV10, optB88-vdW and RPBE. The cycles already deposit from 773 K in r²SCAN+rVV10 (solid Si3N4), and only the favouring of that solid keeps this from counting. How much of it would form wasn't calculated. The precursor's carbon has no sink in the model's main runs, so any that stays shuts the face, and limits the growth by assumption. A lack of deposition by the precursor alone, or a window's upper end, is therefore no sign that it's stable. In the other limit, if its carbon can also become graphite with no barrier, which may be too easy, the precursor alone still stops up to 650 °C in rev-vdW-DF2. Other residues, or fragments that don't reach bare C, can still shut the face, so that is no sign of stability either. Near or below the simulated amounts of O*, DFT's layers rebuild the face or react, so their saturation is unsure, and a real face may go on reacting."}, {"member": "Co(EtCp)2", "note": "None up to 923 K in rev-vdW-DF2, r²SCAN+rVV10, optB88-vdW and RPBE. The cycles already deposit from 698 K in rev-vdW-DF2 (solid C), 848 K in r²SCAN+rVV10 (solid C) and 873 K in optB88-vdW (solid C), and only the favouring of that solid keeps this from counting. How much of it would form wasn't calculated. Any metal from the precursor by itself grows at this compound face's rates, though it would soon cover the face, so such growth may be false. The precursor's carbon has no sink in the model's main runs, so any that stays shuts the face, and limits the growth by assumption. A lack of deposition by the precursor alone, or a window's upper end, is therefore no sign that it's stable. In the other limit, if its carbon can also become graphite with no barrier, which may be too easy, the precursor alone first goes on depositing at 350 °C in rev-vdW-DF2. Only bare C atoms and chains become graphite, so any other fragments can jam the face, and delay that by over 100 K."}, {"member": "Co(Me-amd)2", "note": "None up to 923 K in r²SCAN+rVV10 and RPBE. With shared crowding, 773 K. The cycles already deposit from 473 K in rev-vdW-DF2 (solid C), 548 K in r²SCAN+rVV10 (solid C) and 473 K in optB88-vdW (solid C), and only the favouring of that solid keeps this from counting. How much of it would form wasn't calculated. At 300 °C rev-vdW-DF2 favours solid C after Co(Me-amd)2, by 1.13 eV an atom. The model keeps such atoms on top, for another dose to remove, so a real film may be less pure, or that solid. Any metal from the precursor by itself grows at this compound face's rates, though it would soon cover the face, so such growth may be false. As the precursor lands, a ligand already lets go of much of its hold on the metal, so its binding includes that, and its first barriers aren't those of the whole molecule. Whether a search finds such a form is partly chance, and can make similar precursors' binding differ by over 2 eV. The precursor's carbon has no sink in the model's main runs, so any that stays shuts the face, and limits the growth by assumption. A lack of deposition by the precursor alone, or a window's upper end, is therefore no sign that it's stable. In the other limit, if its carbon can also become graphite with no barrier, which may be too easy, the precursor alone first goes on depositing at 250 °C in rev-vdW-DF2. Only bare C atoms and chains become graphite, so any other fragments can jam the face, and delay that by over 100 K. Each functional takes free Co(Me-amd)2 at its own lowest spin, with 1 unpaired electron in rev-vdW-DF2, but 3 in r²SCAN+rVV10. On the face they all began from rev-vdW-DF2's spin, so one that favours another may bind it too weakly, by up to several tenths of an eV. At 150 °C in rev-vdW-DF2 the cycles don't settle, but swing, and their mean is given. Such swings need the model's uniform layer, and may not be real. In rev-vdW-DF2 at 200 to 400 °C a dose converts or removes nearly all of the main solid in the one layer within reach, so with a deeper reach it might go on.", "rev-vdW-DF2": 548.0, "optB88-vdW": 573.0}, {"member": "Co(acac)2", "note": "None up to 923 K in rev-vdW-DF2, r²SCAN+rVV10, optB88-vdW and RPBE. The cycles already deposit from 748 K in rev-vdW-DF2 (solid SiO2), 873 K in r²SCAN+rVV10 (solid SiO2) and 798 K in optB88-vdW (solid SiO2), and only the favouring of that solid keeps this from counting. How much of it would form wasn't calculated. Any metal from the precursor by itself grows at this compound face's rates, though it would soon cover the face, so such growth may be false. The precursor's carbon has no sink in the model's main runs, so any that stays shuts the face, and limits the growth by assumption. A lack of deposition by the precursor alone, or a window's upper end, is therefore no sign that it's stable. In the other limit, if its carbon can also become graphite with no barrier, which may be too easy, the precursor alone still stops up to 650 °C in rev-vdW-DF2. Other residues, or fragments that don't reach bare C, can still shut the face, so that is no sign of stability either. Each functional takes free Co(acac)2 at its own lowest spin, with 1 unpaired electron in rev-vdW-DF2, but 3 in r²SCAN+rVV10. On the face they all began from rev-vdW-DF2's spin, so one that favours another may bind it too weakly, by up to several tenths of an eV. Near or below the simulated amounts of O*, DFT's layers rebuild the face or react, so their saturation is unsure, and a real face may go on reacting."}, {"member": "Co(acac)3", "note": "None up to 923 K in rev-vdW-DF2, r²SCAN+rVV10 and RPBE. The cycles already deposit from 798 K in optB88-vdW (solid SiO2), and only the favouring of that solid keeps this from counting. How much of it would form wasn't calculated. Any metal from the precursor by itself grows at this compound face's rates, though it would soon cover the face, so such growth may be false. The precursor's carbon has no sink in the model's main runs, so any that stays shuts the face, and limits the growth by assumption. A lack of deposition by the precursor alone, or a window's upper end, is therefore no sign that it's stable. In the other limit, if its carbon can also become graphite with no barrier, which may be too easy, the precursor alone still stops up to 650 °C in rev-vdW-DF2. Other residues, or fragments that don't reach bare C, can still shut the face, so that is no sign of stability either.", "optB88-vdW": 923.0}, {"member": "Co(iPr-amd)2", "note": "None up to 923 K in rev-vdW-DF2, r²SCAN+rVV10, optB88-vdW and RPBE. How much of it would form wasn't calculated. Any metal from the precursor by itself grows at this compound face's rates, though it would soon cover the face, so such growth may be false. As the precursor lands, a ligand already lets go of much of its hold on the metal, so its binding includes that, and its first barriers aren't those of the whole molecule. Whether a search finds such a form is partly chance, and can make similar precursors' binding differ by over 2 eV. The precursor's carbon has no sink in the model's main runs, so any that stays shuts the face, and limits the growth by assumption. A lack of deposition by the precursor alone, or a window's upper end, is therefore no sign that it's stable. In the other limit, if its carbon can also become graphite with no barrier, which may be too easy, the precursor alone first goes on depositing at 250 °C in rev-vdW-DF2. Only bare C atoms and chains become graphite, so any other fragments can jam the face, and delay that by over 100 K. Each functional takes free Co(iPr-amd)2 at its own lowest spin, with 1 unpaired electron in rev-vdW-DF2, but 3 in r²SCAN+rVV10 and 3 in RPBE. On the face they all began from rev-vdW-DF2's spin, so one that favours another may bind it too weakly, by up to several tenths of an eV. Growth counts as self-limited at 325 to 400 °C in rev-vdW-DF2; 425 to 475 °C in r²SCAN+rVV10; 325 to 425 °C in optB88-vdW, though it's unlimited at a lower temperature. Only thresholds tell the two apart, so it may still rise in step with the dose. Near or below the simulated amounts of N*, DFT's layers rebuild the face or react, so their saturation is unsure, and a real face may go on reacting."}, {"member": "Co(iPr-dad)2", "note": "None up to 923 K in rev-vdW-DF2, r²SCAN+rVV10, optB88-vdW and RPBE. The cycles already deposit from 773 K in optB88-vdW (solid Si3N4), and only the favouring of that solid keeps this from counting. How much of it would form wasn't calculated. Any metal from the precursor by itself grows at this compound face's rates, though it would soon cover the face, so such growth may be false. The precursor's carbon has no sink in the model's main runs, so any that stays shuts the face, and limits the growth by assumption. A lack of deposition by the precursor alone, or a window's upper end, is therefore no sign that it's stable. In the other limit, if its carbon can also become graphite with no barrier, which may be too easy, the precursor alone still stops up to 650 °C in rev-vdW-DF2. Other residues, or fragments that don't reach bare C, can still shut the face, so that is no sign of stability either."}, {"member": "Co(tmeda)Cl2", "note": "None up to 923 K in RPBE. With shared crowding, 548 K. At 300 °C rev-vdW-DF2 favours solid C after SiH3N(CH3)2, by 0.87 eV an atom. The model keeps such atoms on top, for another dose to remove, so a real film may be less pure, or that solid. Any metal from the precursor by itself grows at this compound face's rates, though it would soon cover the face, so such growth may be false. As the precursor lands, a ligand already lets go of much of its hold on the metal, so its binding includes that, and its first barriers aren't those of the whole molecule. Whether a search finds such a form is partly chance, and can make similar precursors' binding differ by over 2 eV. The precursor's carbon has no sink in the model's main runs, so any that stays shuts the face, and limits the growth by assumption. A lack of deposition by the precursor alone, or a window's upper end, is therefore no sign that it's stable. In the other limit, if its carbon can also become graphite with no barrier, which may be too easy, the precursor alone first goes on depositing at 450 °C in rev-vdW-DF2. Only bare C atoms and chains become graphite, so any other fragments can jam the face, and delay that by over 100 K. At 200 °C in rev-vdW-DF2 the cycles don't settle, but swing, and their mean is given. Such swings need the model's uniform layer, and may not be real. In rev-vdW-DF2 at 200 to 400 °C a dose converts or removes nearly all of the main solid in the one layer within reach, so with a deeper reach it might go on. Near or below the simulated amounts of Cl*, DFT's layers rebuild the face or react, so their saturation is unsure, and a real face may go on reacting.", "rev-vdW-DF2": 473.0, "optB88-vdW": 498.0}, {"member": "Co2(CO)8", "note": "None up to 923 K in rev-vdW-DF2, r²SCAN+rVV10, optB88-vdW and RPBE. With shared crowding, 648 K. The cycles already deposit from 523 K in rev-vdW-DF2 (solid C), 448 K in r²SCAN+rVV10 (solid C) and 523 K in optB88-vdW (solid C), and only the favouring of that solid keeps this from counting. How much of it would form wasn't calculated. Any metal from the precursor by itself grows at this compound face's rates, though it would soon cover the face, so such growth may be false. The precursor's carbon has no sink in the model's main runs, so any that stays shuts the face, and limits the growth by assumption. A lack of deposition by the precursor alone, or a window's upper end, is therefore no sign that it's stable. In the other limit, if its carbon can also become graphite with no barrier, which may be too easy, the precursor alone first goes on depositing at 275 °C in rev-vdW-DF2. Only bare C atoms and chains become graphite, so any other fragments can jam the face, and delay that by over 100 K. In rev-vdW-DF2 at 375 °C a dose converts or removes nearly all of the main solid in the one layer within reach, so with a deeper reach it might go on."}, {"member": "CoCl2", "note": "None up to 923 K in RPBE. With shared crowding, 698 K. At 250 °C rev-vdW-DF2 favours solid CoCl2 after CoCl2, by 0.08 eV an atom. The model keeps such atoms on top, for another dose to remove, so a real film may be less pure, or that solid. For this halide the functionals may err downhill. rev-vdW-DF2's enthalpy of 1/2 [CoCl2]2(g) → Co(s) + Cl2(g) at 25 °C is 0.99 eV, 40% under ωB97M-V's 1.66 (which uses the metal's measured sublimation), and optB88-vdW's is near it. So their growth, above all by the precursor alone, may be false or begin too cold. Any metal from the precursor by itself grows at this compound face's rates, though it would soon cover the face, so such growth may be false. In rev-vdW-DF2 CoCl2's dose is over 10,000 times its vapour pressure at 50 to 225 °C, so it would probably just condense there. The model doesn't let it, so any growth there may be false. Growth counts as self-limited at 625 to 650 °C in r²SCAN+rVV10, though it's unlimited at a lower temperature. Only thresholds tell the two apart, so it may still rise in step with the dose. At 175 to 200 °C in rev-vdW-DF2; 250 °C in r²SCAN+rVV10; 225 °C in optB88-vdW the cycles don't settle, but swing, and their mean is given. Such swings need the model's uniform layer, and may not be real. In rev-vdW-DF2 at 175 to 400 °C a dose converts or removes nearly all of the main solid in the one layer within reach, so with a deeper reach it might go on. Near or below the simulated amounts of Cl*, DFT's layers rebuild the face or react, so their saturation is unsure, and a real face may go on reacting.", "rev-vdW-DF2": 498.0, "r²SCAN+rVV10": 523.0, "optB88-vdW": 523.0}, {"member": "CoCp(CO)2", "note": "None up to 923 K in rev-vdW-DF2, r²SCAN+rVV10, optB88-vdW and RPBE. How much of it would form wasn't calculated. Any metal from the precursor by itself grows at this compound face's rates, though it would soon cover the face, so such growth may be false. The precursor's carbon has no sink in the model's main runs, so any that stays shuts the face, and limits the growth by assumption. A lack of deposition by the precursor alone, or a window's upper end, is therefore no sign that it's stable. In the other limit, if its carbon can also become graphite with no barrier, which may be too easy, the precursor alone first goes on depositing at 375 °C in rev-vdW-DF2. Only bare C atoms and chains become graphite, so any other fragments can jam the face, and delay that by over 100 K."}, {"member": "CoH(PF3)4", "note": "None up to 923 K in r²SCAN+rVV10 and RPBE. With shared crowding, none. The cycles already deposit from 573 K in optB88-vdW (solid C), and only the favouring of that solid keeps this from counting. How much of it would form wasn't calculated. Any metal from the precursor by itself grows at this compound face's rates, though it would soon cover the face, so such growth may be false. Growth counts as self-limited at 425 to 600 °C in optB88-vdW, though it's unlimited at a lower temperature. Only thresholds tell the two apart, so it may still rise in step with the dose.", "rev-vdW-DF2": 798.0}]}, {"quantity": "the lowest temperature at which the precursor by itself goes on depositing its metal, or a carbide, nitride, oxide or phosphide of it, in K", "methods_and_checks": ["Our own mean-field simulations of thermal ALD on one face of the film, every 25 °C from 50 to 650 °C, with rate constants from plane-wave DFT: rev-vdW-DF2's structures and vibrations, and each functional's single points. Doses are 10 Pa of the precursor for 2 s and 100 Pa of each co-reactant for 10 s. optB88-vdW is close kin to rev-vdW-DF2, and RPBE has no dispersion, which can give a molecule a false barrier to landing. The model has only the film's own surface and buries free carbon only where a quantity says so, so it can miss the decomposition that ends a real window. It assumes that by-products never return, so that an uphill cycle can run, that a dose of Si or B limits itself, and that just one layer of a compound film can react in a cycle, and mixes freely. It also assumes that H and a co-reactant's own species don't crowd the precursor's, though in DFT's layers they do. Many windows rest on that, so a note gives rev-vdW-DF2's value with shared crowding where it differs. Each cycle has its own list of steps, whose choice can change a carbon-bearing precursor's growth hundreds of times, and decide whether there is any. A full layer can jam, since a step's products need their whole size in it, which can give a false lack of growth. Growth can be very sensitive to those sizes: making one residue 7% smaller cut one cycle's a hundredfold, and giving fragments that differ only in H their own sizes, in place of one, moved some onsets by over 200 K, in several functionals alike. Growth counts as the film's where it's near its composition, the precursor doesn't go on depositing with its residues, and no one foreign solid stays favoured, with over one atom a nm² of its foreign elements on the face, through all the doses (in unlimited growth, the precursor's) of the last cycle, or of most of the last ones where they swing. One usually is after some dose, so a real film may be impure. Growth doesn't count as self-limited where a longer dose of the precursor, or of a co-reactant with Al or Zn, was found to raise the deposit steeply, to several layers. All four functionals put every checked deposition from a halide, a carbonyl or RuO4 too far uphill, by about half of its enthalpy's mean size, so a lack of growth, or etching, may be false even where they agree. This model missed our pass mark against published processes (70% of each outcome right, and temperatures within 50 K, better than guessing their median and 75% in order). So did an earlier version, whose cases guided its changes. It ran at its own doses, on flat faces, and is fitted to no case, but wasn't built blind to any. Growth counted, self-limited or not, at any temperature that the paper tried, unless one foreign solid stayed favoured. The figures are rev-vdW-DF2's. Its new cases are too few for a pass. Of 6 processes that grew the metal, it grew it in 3, but all of those are just old cases with one more dose. In 6 that grew an oxide or a nitride, it grew no metal, but nothing else either. For 7 precursors, its temperatures of decomposition were a mean 219 K from the published ones (42% of the absolute temperature; +162 K with its sign), or 120 K (23%; +40 K) if their carbon can become graphite, against 85 K for guessing their median. Many of the published ones are only upper bounds, and one is disputed. On the old cases, which are no test of the changes, it grew the metal in 19 of the 24 that did (RPBE in 4, and rev-vdW-DF2 in 2 if every adsorbate crowds every other), and wrongly in 3 of the 11 that didn't. It was off by 78 K (16%; +58 K) in 18 lowest reported temperatures of growth, against 47 K for guessing, and by 267 K (50%; +255 K) in 8 of decomposition, or 126 K (24%; +37 K) with graphite, against 86 K. Temperatures outside 50 to 650 °C count as those ends, and without graphite 9 of the 15 precursors didn't decompose below 650 °C. Most of the processes that grew the metal burn the ligands of Ru, Rh or Ir, and none confirms the model's growth from a chloride, or of a silicide or an aluminide. The model also missed our pass mark on published processes for Co, Cu, Ni, Pt, W and four nitrides, with no silicide or aluminide among them. They were listed beforehand, but the model was then changed after runs on closely related cycles, and a few weren't calculated. In rev-vdW-DF2 it grew the metal in 13 of 15 that did (7 if every adsorbate crowds every other, and 4 in RPBE), though two of those were only a Cu precursor's own decomposition. The count stayed at 13 until more of nitrogen's steps were added, which made it 14, but that came after these results had been seen, so the gain is no test. It grew the metal in just 2 of 12 more that had been set aside as poorer tests. It grew a conducting nitride in 2 of 10 that did, and only from 450 °C. Of 28 that gave an oxide, another nitride or nothing, it wrongly grew the conductor in 11 (4 with that crowding), and nothing in 14. With O₂ or O₃ as the only co-reactant, all 12 processes of Co, Cu, Ni and W really gave oxides, but it gave the metal in 7. It was off by a mean 122 K (23% of the absolute temperature; +89 K with its sign) in 11 lowest reported temperatures of growth, most of all on the nitrides, against 79 K for guessing their median. In 11 temperatures of decomposition, many only bounds and none on Cu or Ni, it was off by 264 K (51%; +264 K), or 135 K (26%; +84 K) with graphite, against 66 K. Those figures count as 650 °C the 2 that didn't grow below that, and the 7 that didn't decompose (1 with graphite)."], "members": [{"member": "Co(CH2CHCH2)(CO)3", "note": "No temperature can be given in RPBE. With shared crowding, 548 K. Any metal from the precursor by itself grows at this compound face's rates, though it would soon cover the face, so such growth may be false. The precursor's carbon has no sink in the model's main runs, so any that stays shuts the face, and limits the growth by assumption. A lack of deposition by the precursor alone, or a window's upper end, is therefore no sign that it's stable. In the other limit, if its carbon can also become graphite with no barrier, which may be too easy, the precursor alone first goes on depositing at 250 °C in rev-vdW-DF2. Only bare C atoms and chains become graphite, so any other fragments can jam the face, and delay that by over 100 K.", "rev-vdW-DF2": 523.0, "r²SCAN+rVV10": 498.0, "optB88-vdW": 573.0}, {"member": "Co(CO)3(NO)", "note": "No temperature can be given in rev-vdW-DF2, r²SCAN+rVV10, optB88-vdW and RPBE. The precursor's carbon has no sink in the model's main runs, so any that stays shuts the face, and limits the growth by assumption. A lack of deposition by the precursor alone, or a window's upper end, is therefore no sign that it's stable. In the other limit, if its carbon can also become graphite with no barrier, which may be too easy, the precursor alone still stops up to 650 °C in rev-vdW-DF2. Other residues, or fragments that don't reach bare C, can still shut the face, so that is no sign of stability either. Near or below the simulated amounts of O*, DFT's layers rebuild the face or react, so their saturation is unsure, and a real face may go on reacting."}, {"member": "Co(EtCp)2", "note": "No temperature can be given in RPBE. With shared crowding, 698 K. Any metal from the precursor by itself grows at this compound face's rates, though it would soon cover the face, so such growth may be false. The precursor's carbon has no sink in the model's main runs, so any that stays shuts the face, and limits the growth by assumption. A lack of deposition by the precursor alone, or a window's upper end, is therefore no sign that it's stable. In the other limit, if its carbon can also become graphite with no barrier, which may be too easy, the precursor alone first goes on depositing at 350 °C in rev-vdW-DF2. Only bare C atoms and chains become graphite, so any other fragments can jam the face, and delay that by over 100 K.", "r²SCAN+rVV10": 873.0, "optB88-vdW": 648.0}, {"member": "Co(Me-amd)2", "note": "With shared crowding, 573 K. Any metal from the precursor by itself grows at this compound face's rates, though it would soon cover the face, so such growth may be false. As the precursor lands, a ligand already lets go of much of its hold on the metal, so its binding includes that, and its first barriers aren't those of the whole molecule. Whether a search finds such a form is partly chance, and can make similar precursors' binding differ by over 2 eV. The precursor's carbon has no sink in the model's main runs, so any that stays shuts the face, and limits the growth by assumption. A lack of deposition by the precursor alone, or a window's upper end, is therefore no sign that it's stable. In the other limit, if its carbon can also become graphite with no barrier, which may be too easy, the precursor alone first goes on depositing at 250 °C in rev-vdW-DF2. Only bare C atoms and chains become graphite, so any other fragments can jam the face, and delay that by over 100 K. Each functional takes free Co(Me-amd)2 at its own lowest spin, with 1 unpaired electron in rev-vdW-DF2, but 3 in r²SCAN+rVV10. On the face they all began from rev-vdW-DF2's spin, so one that favours another may bind it too weakly, by up to several tenths of an eV.", "rev-vdW-DF2": 523.0, "r²SCAN+rVV10": 448.0, "optB88-vdW": 548.0, "RPBE": 748.0}, {"member": "Co(acac)2", "note": "No temperature can be given in RPBE. With shared crowding, 773 K. Any metal from the precursor by itself grows at this compound face's rates, though it would soon cover the face, so such growth may be false. The precursor's carbon has no sink in the model's main runs, so any that stays shuts the face, and limits the growth by assumption. A lack of deposition by the precursor alone, or a window's upper end, is therefore no sign that it's stable. In the other limit, if its carbon can also become graphite with no barrier, which may be too easy, the precursor alone still stops up to 650 °C in rev-vdW-DF2. Other residues, or fragments that don't reach bare C, can still shut the face, so that is no sign of stability either. Each functional takes free Co(acac)2 at its own lowest spin, with 1 unpaired electron in rev-vdW-DF2, but 3 in r²SCAN+rVV10. On the face they all began from rev-vdW-DF2's spin, so one that favours another may bind it too weakly, by up to several tenths of an eV. Near or below the simulated amounts of O*, DFT's layers rebuild the face or react, so their saturation is unsure, and a real face may go on reacting.", "rev-vdW-DF2": 748.0, "r²SCAN+rVV10": 823.0, "optB88-vdW": 798.0}, {"member": "Co(acac)3", "note": "No temperature can be given in rev-vdW-DF2, r²SCAN+rVV10 and RPBE. Any metal from the precursor by itself grows at this compound face's rates, though it would soon cover the face, so such growth may be false. The precursor's carbon has no sink in the model's main runs, so any that stays shuts the face, and limits the growth by assumption. A lack of deposition by the precursor alone, or a window's upper end, is therefore no sign that it's stable. In the other limit, if its carbon can also become graphite with no barrier, which may be too easy, the precursor alone still stops up to 650 °C in rev-vdW-DF2. Other residues, or fragments that don't reach bare C, can still shut the face, so that is no sign of stability either.", "optB88-vdW": 798.0}, {"member": "Co(iPr-amd)2", "note": "No temperature can be given in RPBE. Any metal from the precursor by itself grows at this compound face's rates, though it would soon cover the face, so such growth may be false. As the precursor lands, a ligand already lets go of much of its hold on the metal, so its binding includes that, and its first barriers aren't those of the whole molecule. Whether a search finds such a form is partly chance, and can make similar precursors' binding differ by over 2 eV. The precursor's carbon has no sink in the model's main runs, so any that stays shuts the face, and limits the growth by assumption. A lack of deposition by the precursor alone, or a window's upper end, is therefore no sign that it's stable. In the other limit, if its carbon can also become graphite with no barrier, which may be too easy, the precursor alone first goes on depositing at 250 °C in rev-vdW-DF2. Only bare C atoms and chains become graphite, so any other fragments can jam the face, and delay that by over 100 K. Each functional takes free Co(iPr-amd)2 at its own lowest spin, with 1 unpaired electron in rev-vdW-DF2, but 3 in r²SCAN+rVV10 and 3 in RPBE. On the face they all began from rev-vdW-DF2's spin, so one that favours another may bind it too weakly, by up to several tenths of an eV. Near or below the simulated amounts of N*, DFT's layers rebuild the face or react, so their saturation is unsure, and a real face may go on reacting.", "rev-vdW-DF2": 523.0, "optB88-vdW": 548.0}, {"member": "Co(iPr-dad)2", "note": "No temperature can be given in rev-vdW-DF2, r²SCAN+rVV10 and RPBE. Any metal from the precursor by itself grows at this compound face's rates, though it would soon cover the face, so such growth may be false. The precursor's carbon has no sink in the model's main runs, so any that stays shuts the face, and limits the growth by assumption. A lack of deposition by the precursor alone, or a window's upper end, is therefore no sign that it's stable. In the other limit, if its carbon can also become graphite with no barrier, which may be too easy, the precursor alone still stops up to 650 °C in rev-vdW-DF2. Other residues, or fragments that don't reach bare C, can still shut the face, so that is no sign of stability either.", "optB88-vdW": 848.0}, {"member": "Co(tmeda)Cl2", "note": "No temperature can be given in rev-vdW-DF2, optB88-vdW and RPBE. With shared crowding, 773 K. Any metal from the precursor by itself grows at this compound face's rates, though it would soon cover the face, so such growth may be false. As the precursor lands, a ligand already lets go of much of its hold on the metal, so its binding includes that, and its first barriers aren't those of the whole molecule. Whether a search finds such a form is partly chance, and can make similar precursors' binding differ by over 2 eV. The precursor's carbon has no sink in the model's main runs, so any that stays shuts the face, and limits the growth by assumption. A lack of deposition by the precursor alone, or a window's upper end, is therefore no sign that it's stable. In the other limit, if its carbon can also become graphite with no barrier, which may be too easy, the precursor alone first goes on depositing at 450 °C in rev-vdW-DF2. Only bare C atoms and chains become graphite, so any other fragments can jam the face, and delay that by over 100 K. Near or below the simulated amounts of Cl*, DFT's layers rebuild the face or react, so their saturation is unsure, and a real face may go on reacting.", "r²SCAN+rVV10": 748.0}, {"member": "Co2(CO)8", "note": "Any metal from the precursor by itself grows at this compound face's rates, though it would soon cover the face, so such growth may be false. The precursor's carbon has no sink in the model's main runs, so any that stays shuts the face, and limits the growth by assumption. A lack of deposition by the precursor alone, or a window's upper end, is therefore no sign that it's stable. In the other limit, if its carbon can also become graphite with no barrier, which may be too easy, the precursor alone first goes on depositing at 275 °C in rev-vdW-DF2. Only bare C atoms and chains become graphite, so any other fragments can jam the face, and delay that by over 100 K.", "rev-vdW-DF2": 548.0, "r²SCAN+rVV10": 473.0, "optB88-vdW": 548.0, "RPBE": 548.0}, {"member": "CoCl2", "note": "None up to 923 K in r²SCAN+rVV10 and RPBE. For this halide the functionals may err downhill. rev-vdW-DF2's enthalpy of 1/2 [CoCl2]2(g) → Co(s) + Cl2(g) at 25 °C is 0.99 eV, 40% under ωB97M-V's 1.66 (which uses the metal's measured sublimation), and optB88-vdW's is near it. So their growth, above all by the precursor alone, may be false or begin too cold. Any metal from the precursor by itself grows at this compound face's rates, though it would soon cover the face, so such growth may be false. In rev-vdW-DF2 CoCl2's dose is over 10,000 times its vapour pressure at 50 to 225 °C, so it would probably just condense there. The model doesn't let it, so any growth there may be false. Near or below the simulated amounts of Cl*, DFT's layers rebuild the face or react, so their saturation is unsure, and a real face may go on reacting.", "rev-vdW-DF2": 523.0}, {"member": "CoCp(CO)2", "note": "No temperature can be given in RPBE. Any metal from the precursor by itself grows at this compound face's rates, though it would soon cover the face, so such growth may be false. The precursor's carbon has no sink in the model's main runs, so any that stays shuts the face, and limits the growth by assumption. A lack of deposition by the precursor alone, or a window's upper end, is therefore no sign that it's stable. In the other limit, if its carbon can also become graphite with no barrier, which may be too easy, the precursor alone first goes on depositing at 375 °C in rev-vdW-DF2. Only bare C atoms and chains become graphite, so any other fragments can jam the face, and delay that by over 100 K.", "rev-vdW-DF2": 823.0, "r²SCAN+rVV10": 798.0, "optB88-vdW": 848.0}, {"member": "CoH(PF3)4", "note": "None up to 923 K in r²SCAN+rVV10 and RPBE. With shared crowding, none. Any metal from the precursor by itself grows at this compound face's rates, though it would soon cover the face, so such growth may be false.", "rev-vdW-DF2": 873.0}]}, {"quantity": "the lowest temperature at which one dose of the precursor by itself leaves a C atom a nm² in broken ligands, in K", "methods_and_checks": ["Our own mean-field simulations of thermal ALD on one face of the film, every 25 °C from 50 to 650 °C, with rate constants from plane-wave DFT: rev-vdW-DF2's structures and vibrations, and each functional's single points. Doses are 10 Pa of the precursor for 2 s and 100 Pa of each co-reactant for 10 s. optB88-vdW is close kin to rev-vdW-DF2, and RPBE has no dispersion, which can give a molecule a false barrier to landing. The model has only the film's own surface and buries free carbon only where a quantity says so, so it can miss the decomposition that ends a real window. It assumes that by-products never return, so that an uphill cycle can run, that a dose of Si or B limits itself, and that just one layer of a compound film can react in a cycle, and mixes freely. It also assumes that H and a co-reactant's own species don't crowd the precursor's, though in DFT's layers they do. Many windows rest on that, so a note gives rev-vdW-DF2's value with shared crowding where it differs. Each cycle has its own list of steps, whose choice can change a carbon-bearing precursor's growth hundreds of times, and decide whether there is any. A full layer can jam, since a step's products need their whole size in it, which can give a false lack of growth. Growth can be very sensitive to those sizes: making one residue 7% smaller cut one cycle's a hundredfold, and giving fragments that differ only in H their own sizes, in place of one, moved some onsets by over 200 K, in several functionals alike. Growth counts as the film's where it's near its composition, the precursor doesn't go on depositing with its residues, and no one foreign solid stays favoured, with over one atom a nm² of its foreign elements on the face, through all the doses (in unlimited growth, the precursor's) of the last cycle, or of most of the last ones where they swing. One usually is after some dose, so a real film may be impure. Growth doesn't count as self-limited where a longer dose of the precursor, or of a co-reactant with Al or Zn, was found to raise the deposit steeply, to several layers. All four functionals put every checked deposition from a halide, a carbonyl or RuO4 too far uphill, by about half of its enthalpy's mean size, so a lack of growth, or etching, may be false even where they agree. This model missed our pass mark against published processes (70% of each outcome right, and temperatures within 50 K, better than guessing their median and 75% in order). So did an earlier version, whose cases guided its changes. It ran at its own doses, on flat faces, and is fitted to no case, but wasn't built blind to any. Growth counted, self-limited or not, at any temperature that the paper tried, unless one foreign solid stayed favoured. The figures are rev-vdW-DF2's. Its new cases are too few for a pass. Of 6 processes that grew the metal, it grew it in 3, but all of those are just old cases with one more dose. In 6 that grew an oxide or a nitride, it grew no metal, but nothing else either. For 7 precursors, its temperatures of decomposition were a mean 219 K from the published ones (42% of the absolute temperature; +162 K with its sign), or 120 K (23%; +40 K) if their carbon can become graphite, against 85 K for guessing their median. Many of the published ones are only upper bounds, and one is disputed. On the old cases, which are no test of the changes, it grew the metal in 19 of the 24 that did (RPBE in 4, and rev-vdW-DF2 in 2 if every adsorbate crowds every other), and wrongly in 3 of the 11 that didn't. It was off by 78 K (16%; +58 K) in 18 lowest reported temperatures of growth, against 47 K for guessing, and by 267 K (50%; +255 K) in 8 of decomposition, or 126 K (24%; +37 K) with graphite, against 86 K. Temperatures outside 50 to 650 °C count as those ends, and without graphite 9 of the 15 precursors didn't decompose below 650 °C. Most of the processes that grew the metal burn the ligands of Ru, Rh or Ir, and none confirms the model's growth from a chloride, or of a silicide or an aluminide. The model also missed our pass mark on published processes for Co, Cu, Ni, Pt, W and four nitrides, with no silicide or aluminide among them. They were listed beforehand, but the model was then changed after runs on closely related cycles, and a few weren't calculated. In rev-vdW-DF2 it grew the metal in 13 of 15 that did (7 if every adsorbate crowds every other, and 4 in RPBE), though two of those were only a Cu precursor's own decomposition. The count stayed at 13 until more of nitrogen's steps were added, which made it 14, but that came after these results had been seen, so the gain is no test. It grew the metal in just 2 of 12 more that had been set aside as poorer tests. It grew a conducting nitride in 2 of 10 that did, and only from 450 °C. Of 28 that gave an oxide, another nitride or nothing, it wrongly grew the conductor in 11 (4 with that crowding), and nothing in 14. With O₂ or O₃ as the only co-reactant, all 12 processes of Co, Cu, Ni and W really gave oxides, but it gave the metal in 7. It was off by a mean 122 K (23% of the absolute temperature; +89 K with its sign) in 11 lowest reported temperatures of growth, most of all on the nitrides, against 79 K for guessing their median. In 11 temperatures of decomposition, many only bounds and none on Cu or Ni, it was off by 264 K (51%; +264 K), or 135 K (26%; +84 K) with graphite, against 66 K. Those figures count as 650 °C the 2 that didn't grow below that, and the 7 that didn't decompose (1 with graphite)."], "members": [{"member": "Co(CH2CHCH2)(CO)3", "note": "None up to 923 K in RPBE. Perhaps lower in rev-vdW-DF2, r²SCAN+rVV10 and optB88-vdW. Any metal from the precursor by itself grows at this compound face's rates, though it would soon cover the face, so such growth may be false. The precursor's carbon has no sink in the model's main runs, so any that stays shuts the face, and limits the growth by assumption. A lack of deposition by the precursor alone, or a window's upper end, is therefore no sign that it's stable. In the other limit, if its carbon can also become graphite with no barrier, which may be too easy, the precursor alone first goes on depositing at 250 °C in rev-vdW-DF2. Only bare C atoms and chains become graphite, so any other fragments can jam the face, and delay that by over 100 K.", "rev-vdW-DF2": 323.0, "optB88-vdW": 323.0}, {"member": "Co(CO)3(NO)", "note": "None up to 923 K in rev-vdW-DF2, r²SCAN+rVV10, optB88-vdW and RPBE. The precursor's carbon has no sink in the model's main runs, so any that stays shuts the face, and limits the growth by assumption. A lack of deposition by the precursor alone, or a window's upper end, is therefore no sign that it's stable. In the other limit, if its carbon can also become graphite with no barrier, which may be too easy, the precursor alone still stops up to 650 °C in rev-vdW-DF2. Other residues, or fragments that don't reach bare C, can still shut the face, so that is no sign of stability either. Near or below the simulated amounts of O*, DFT's layers rebuild the face or react, so their saturation is unsure, and a real face may go on reacting."}, {"member": "Co(EtCp)2", "note": "None up to 923 K in RPBE. Any metal from the precursor by itself grows at this compound face's rates, though it would soon cover the face, so such growth may be false. The precursor's carbon has no sink in the model's main runs, so any that stays shuts the face, and limits the growth by assumption. A lack of deposition by the precursor alone, or a window's upper end, is therefore no sign that it's stable. In the other limit, if its carbon can also become graphite with no barrier, which may be too easy, the precursor alone first goes on depositing at 350 °C in rev-vdW-DF2. Only bare C atoms and chains become graphite, so any other fragments can jam the face, and delay that by over 100 K.", "rev-vdW-DF2": 398.0, "optB88-vdW": 423.0}, {"member": "Co(Me-amd)2", "note": "Perhaps lower in rev-vdW-DF2, r²SCAN+rVV10, optB88-vdW and RPBE. With shared crowding, 398 K. Any metal from the precursor by itself grows at this compound face's rates, though it would soon cover the face, so such growth may be false. As the precursor lands, a ligand already lets go of much of its hold on the metal, so its binding includes that, and its first barriers aren't those of the whole molecule. Whether a search finds such a form is partly chance, and can make similar precursors' binding differ by over 2 eV. The precursor's carbon has no sink in the model's main runs, so any that stays shuts the face, and limits the growth by assumption. A lack of deposition by the precursor alone, or a window's upper end, is therefore no sign that it's stable. In the other limit, if its carbon can also become graphite with no barrier, which may be too easy, the precursor alone first goes on depositing at 250 °C in rev-vdW-DF2. Only bare C atoms and chains become graphite, so any other fragments can jam the face, and delay that by over 100 K. Each functional takes free Co(Me-amd)2 at its own lowest spin, with 1 unpaired electron in rev-vdW-DF2, but 3 in r²SCAN+rVV10. On the face they all began from rev-vdW-DF2's spin, so one that favours another may bind it too weakly, by up to several tenths of an eV.", "rev-vdW-DF2": 323.0, "optB88-vdW": 323.0, "RPBE": 323.0}, {"member": "Co(acac)2", "note": "None up to 923 K in RPBE. Perhaps lower in rev-vdW-DF2, r²SCAN+rVV10 and optB88-vdW. Any metal from the precursor by itself grows at this compound face's rates, though it would soon cover the face, so such growth may be false. The precursor's carbon has no sink in the model's main runs, so any that stays shuts the face, and limits the growth by assumption. A lack of deposition by the precursor alone, or a window's upper end, is therefore no sign that it's stable. In the other limit, if its carbon can also become graphite with no barrier, which may be too easy, the precursor alone still stops up to 650 °C in rev-vdW-DF2. Other residues, or fragments that don't reach bare C, can still shut the face, so that is no sign of stability either. Each functional takes free Co(acac)2 at its own lowest spin, with 1 unpaired electron in rev-vdW-DF2, but 3 in r²SCAN+rVV10. On the face they all began from rev-vdW-DF2's spin, so one that favours another may bind it too weakly, by up to several tenths of an eV. Near or below the simulated amounts of O*, DFT's layers rebuild the face or react, so their saturation is unsure, and a real face may go on reacting.", "rev-vdW-DF2": 323.0, "optB88-vdW": 323.0}, {"member": "Co(acac)3", "note": "None up to 923 K in RPBE. Perhaps lower in rev-vdW-DF2, r²SCAN+rVV10 and optB88-vdW. Any metal from the precursor by itself grows at this compound face's rates, though it would soon cover the face, so such growth may be false. The precursor's carbon has no sink in the model's main runs, so any that stays shuts the face, and limits the growth by assumption. A lack of deposition by the precursor alone, or a window's upper end, is therefore no sign that it's stable. In the other limit, if its carbon can also become graphite with no barrier, which may be too easy, the precursor alone still stops up to 650 °C in rev-vdW-DF2. Other residues, or fragments that don't reach bare C, can still shut the face, so that is no sign of stability either.", "rev-vdW-DF2": 323.0, "optB88-vdW": 323.0}, {"member": "Co(iPr-amd)2", "note": "None up to 923 K in RPBE. Perhaps lower in rev-vdW-DF2, r²SCAN+rVV10 and optB88-vdW. Any metal from the precursor by itself grows at this compound face's rates, though it would soon cover the face, so such growth may be false. As the precursor lands, a ligand already lets go of much of its hold on the metal, so its binding includes that, and its first barriers aren't those of the whole molecule. Whether a search finds such a form is partly chance, and can make similar precursors' binding differ by over 2 eV. The precursor's carbon has no sink in the model's main runs, so any that stays shuts the face, and limits the growth by assumption. A lack of deposition by the precursor alone, or a window's upper end, is therefore no sign that it's stable. In the other limit, if its carbon can also become graphite with no barrier, which may be too easy, the precursor alone first goes on depositing at 250 °C in rev-vdW-DF2. Only bare C atoms and chains become graphite, so any other fragments can jam the face, and delay that by over 100 K. Each functional takes free Co(iPr-amd)2 at its own lowest spin, with 1 unpaired electron in rev-vdW-DF2, but 3 in r²SCAN+rVV10 and 3 in RPBE. On the face they all began from rev-vdW-DF2's spin, so one that favours another may bind it too weakly, by up to several tenths of an eV. Near or below the simulated amounts of N*, DFT's layers rebuild the face or react, so their saturation is unsure, and a real face may go on reacting.", "rev-vdW-DF2": 323.0, "optB88-vdW": 323.0}, {"member": "Co(iPr-dad)2", "note": "None up to 923 K in RPBE. Perhaps lower in rev-vdW-DF2, r²SCAN+rVV10 and optB88-vdW. Any metal from the precursor by itself grows at this compound face's rates, though it would soon cover the face, so such growth may be false. The precursor's carbon has no sink in the model's main runs, so any that stays shuts the face, and limits the growth by assumption. A lack of deposition by the precursor alone, or a window's upper end, is therefore no sign that it's stable. In the other limit, if its carbon can also become graphite with no barrier, which may be too easy, the precursor alone still stops up to 650 °C in rev-vdW-DF2. Other residues, or fragments that don't reach bare C, can still shut the face, so that is no sign of stability either.", "rev-vdW-DF2": 323.0, "optB88-vdW": 323.0}, {"member": "Co(tmeda)Cl2", "note": "None up to 923 K in r²SCAN+rVV10 and RPBE. With shared crowding, 773 K. Any metal from the precursor by itself grows at this compound face's rates, though it would soon cover the face, so such growth may be false. As the precursor lands, a ligand already lets go of much of its hold on the metal, so its binding includes that, and its first barriers aren't those of the whole molecule. Whether a search finds such a form is partly chance, and can make similar precursors' binding differ by over 2 eV. The precursor's carbon has no sink in the model's main runs, so any that stays shuts the face, and limits the growth by assumption. A lack of deposition by the precursor alone, or a window's upper end, is therefore no sign that it's stable. In the other limit, if its carbon can also become graphite with no barrier, which may be too easy, the precursor alone first goes on depositing at 450 °C in rev-vdW-DF2. Only bare C atoms and chains become graphite, so any other fragments can jam the face, and delay that by over 100 K. Near or below the simulated amounts of Cl*, DFT's layers rebuild the face or react, so their saturation is unsure, and a real face may go on reacting.", "rev-vdW-DF2": 748.0, "optB88-vdW": 823.0}, {"member": "Co2(CO)8", "note": "None up to 923 K in rev-vdW-DF2, r²SCAN+rVV10, optB88-vdW and RPBE. Any metal from the precursor by itself grows at this compound face's rates, though it would soon cover the face, so such growth may be false. The precursor's carbon has no sink in the model's main runs, so any that stays shuts the face, and limits the growth by assumption. A lack of deposition by the precursor alone, or a window's upper end, is therefore no sign that it's stable. In the other limit, if its carbon can also become graphite with no barrier, which may be too easy, the precursor alone first goes on depositing at 275 °C in rev-vdW-DF2. Only bare C atoms and chains become graphite, so any other fragments can jam the face, and delay that by over 100 K."}, {"member": "CoCp(CO)2", "note": "None up to 923 K in RPBE. Perhaps lower in rev-vdW-DF2, r²SCAN+rVV10 and optB88-vdW. Any metal from the precursor by itself grows at this compound face's rates, though it would soon cover the face, so such growth may be false. The precursor's carbon has no sink in the model's main runs, so any that stays shuts the face, and limits the growth by assumption. A lack of deposition by the precursor alone, or a window's upper end, is therefore no sign that it's stable. In the other limit, if its carbon can also become graphite with no barrier, which may be too easy, the precursor alone first goes on depositing at 375 °C in rev-vdW-DF2. Only bare C atoms and chains become graphite, so any other fragments can jam the face, and delay that by over 100 K.", "rev-vdW-DF2": 323.0, "optB88-vdW": 323.0}]}, {"quantity": "the lowest temperature at which the precursor by itself goes on depositing if its carbon can also become graphite with no barrier, in K", "methods_and_checks": ["Our own mean-field simulations of thermal ALD on one face of the film, every 25 °C from 50 to 650 °C, with rate constants from plane-wave DFT: rev-vdW-DF2's structures and vibrations, and each functional's single points. Doses are 10 Pa of the precursor for 2 s and 100 Pa of each co-reactant for 10 s. optB88-vdW is close kin to rev-vdW-DF2, and RPBE has no dispersion, which can give a molecule a false barrier to landing. The model has only the film's own surface and buries free carbon only where a quantity says so, so it can miss the decomposition that ends a real window. It assumes that by-products never return, so that an uphill cycle can run, that a dose of Si or B limits itself, and that just one layer of a compound film can react in a cycle, and mixes freely. It also assumes that H and a co-reactant's own species don't crowd the precursor's, though in DFT's layers they do. Many windows rest on that, so a note gives rev-vdW-DF2's value with shared crowding where it differs. Each cycle has its own list of steps, whose choice can change a carbon-bearing precursor's growth hundreds of times, and decide whether there is any. A full layer can jam, since a step's products need their whole size in it, which can give a false lack of growth. Growth can be very sensitive to those sizes: making one residue 7% smaller cut one cycle's a hundredfold, and giving fragments that differ only in H their own sizes, in place of one, moved some onsets by over 200 K, in several functionals alike. Growth counts as the film's where it's near its composition, the precursor doesn't go on depositing with its residues, and no one foreign solid stays favoured, with over one atom a nm² of its foreign elements on the face, through all the doses (in unlimited growth, the precursor's) of the last cycle, or of most of the last ones where they swing. One usually is after some dose, so a real film may be impure. Growth doesn't count as self-limited where a longer dose of the precursor, or of a co-reactant with Al or Zn, was found to raise the deposit steeply, to several layers. All four functionals put every checked deposition from a halide, a carbonyl or RuO4 too far uphill, by about half of its enthalpy's mean size, so a lack of growth, or etching, may be false even where they agree. This model missed our pass mark against published processes (70% of each outcome right, and temperatures within 50 K, better than guessing their median and 75% in order). So did an earlier version, whose cases guided its changes. It ran at its own doses, on flat faces, and is fitted to no case, but wasn't built blind to any. Growth counted, self-limited or not, at any temperature that the paper tried, unless one foreign solid stayed favoured. The figures are rev-vdW-DF2's. Its new cases are too few for a pass. Of 6 processes that grew the metal, it grew it in 3, but all of those are just old cases with one more dose. In 6 that grew an oxide or a nitride, it grew no metal, but nothing else either. For 7 precursors, its temperatures of decomposition were a mean 219 K from the published ones (42% of the absolute temperature; +162 K with its sign), or 120 K (23%; +40 K) if their carbon can become graphite, against 85 K for guessing their median. Many of the published ones are only upper bounds, and one is disputed. On the old cases, which are no test of the changes, it grew the metal in 19 of the 24 that did (RPBE in 4, and rev-vdW-DF2 in 2 if every adsorbate crowds every other), and wrongly in 3 of the 11 that didn't. It was off by 78 K (16%; +58 K) in 18 lowest reported temperatures of growth, against 47 K for guessing, and by 267 K (50%; +255 K) in 8 of decomposition, or 126 K (24%; +37 K) with graphite, against 86 K. Temperatures outside 50 to 650 °C count as those ends, and without graphite 9 of the 15 precursors didn't decompose below 650 °C. Most of the processes that grew the metal burn the ligands of Ru, Rh or Ir, and none confirms the model's growth from a chloride, or of a silicide or an aluminide. The model also missed our pass mark on published processes for Co, Cu, Ni, Pt, W and four nitrides, with no silicide or aluminide among them. They were listed beforehand, but the model was then changed after runs on closely related cycles, and a few weren't calculated. In rev-vdW-DF2 it grew the metal in 13 of 15 that did (7 if every adsorbate crowds every other, and 4 in RPBE), though two of those were only a Cu precursor's own decomposition. The count stayed at 13 until more of nitrogen's steps were added, which made it 14, but that came after these results had been seen, so the gain is no test. It grew the metal in just 2 of 12 more that had been set aside as poorer tests. It grew a conducting nitride in 2 of 10 that did, and only from 450 °C. Of 28 that gave an oxide, another nitride or nothing, it wrongly grew the conductor in 11 (4 with that crowding), and nothing in 14. With O₂ or O₃ as the only co-reactant, all 12 processes of Co, Cu, Ni and W really gave oxides, but it gave the metal in 7. It was off by a mean 122 K (23% of the absolute temperature; +89 K with its sign) in 11 lowest reported temperatures of growth, most of all on the nitrides, against 79 K for guessing their median. In 11 temperatures of decomposition, many only bounds and none on Cu or Ni, it was off by 264 K (51%; +264 K), or 135 K (26%; +84 K) with graphite, against 66 K. Those figures count as 650 °C the 2 that didn't grow below that, and the 7 that didn't decompose (1 with graphite)."], "members": [{"member": "Co(CH2CHCH2)(CO)3", "note": "No temperature can be given in RPBE. With shared crowding, 548 K. Any metal from the precursor by itself grows at this compound face's rates, though it would soon cover the face, so such growth may be false. The precursor's carbon has no sink in the model's main runs, so any that stays shuts the face, and limits the growth by assumption. A lack of deposition by the precursor alone, or a window's upper end, is therefore no sign that it's stable. In the other limit, if its carbon can also become graphite with no barrier, which may be too easy, the precursor alone first goes on depositing at 250 °C in rev-vdW-DF2. Only bare C atoms and chains become graphite, so any other fragments can jam the face, and delay that by over 100 K.", "rev-vdW-DF2": 523.0, "r²SCAN+rVV10": 498.0, "optB88-vdW": 573.0}, {"member": "Co(CO)3(NO)", "note": "No temperature can be given in rev-vdW-DF2, r²SCAN+rVV10, optB88-vdW and RPBE. The precursor's carbon has no sink in the model's main runs, so any that stays shuts the face, and limits the growth by assumption. A lack of deposition by the precursor alone, or a window's upper end, is therefore no sign that it's stable. In the other limit, if its carbon can also become graphite with no barrier, which may be too easy, the precursor alone still stops up to 650 °C in rev-vdW-DF2. Other residues, or fragments that don't reach bare C, can still shut the face, so that is no sign of stability either. Near or below the simulated amounts of O*, DFT's layers rebuild the face or react, so their saturation is unsure, and a real face may go on reacting."}, {"member": "Co(EtCp)2", "note": "No temperature can be given in RPBE. With shared crowding, none. Any metal from the precursor by itself grows at this compound face's rates, though it would soon cover the face, so such growth may be false. The precursor's carbon has no sink in the model's main runs, so any that stays shuts the face, and limits the growth by assumption. A lack of deposition by the precursor alone, or a window's upper end, is therefore no sign that it's stable. In the other limit, if its carbon can also become graphite with no barrier, which may be too easy, the precursor alone first goes on depositing at 350 °C in rev-vdW-DF2. Only bare C atoms and chains become graphite, so any other fragments can jam the face, and delay that by over 100 K.", "optB88-vdW": 573.0}, {"member": "Co(Me-amd)2", "note": "With shared crowding, 573 K. Any metal from the precursor by itself grows at this compound face's rates, though it would soon cover the face, so such growth may be false. As the precursor lands, a ligand already lets go of much of its hold on the metal, so its binding includes that, and its first barriers aren't those of the whole molecule. Whether a search finds such a form is partly chance, and can make similar precursors' binding differ by over 2 eV. The precursor's carbon has no sink in the model's main runs, so any that stays shuts the face, and limits the growth by assumption. A lack of deposition by the precursor alone, or a window's upper end, is therefore no sign that it's stable. In the other limit, if its carbon can also become graphite with no barrier, which may be too easy, the precursor alone first goes on depositing at 250 °C in rev-vdW-DF2. Only bare C atoms and chains become graphite, so any other fragments can jam the face, and delay that by over 100 K. Each functional takes free Co(Me-amd)2 at its own lowest spin, with 1 unpaired electron in rev-vdW-DF2, but 3 in r²SCAN+rVV10. On the face they all began from rev-vdW-DF2's spin, so one that favours another may bind it too weakly, by up to several tenths of an eV.", "rev-vdW-DF2": 523.0, "r²SCAN+rVV10": 448.0, "optB88-vdW": 548.0, "RPBE": 748.0}, {"member": "Co(acac)2", "note": "No temperature can be given in rev-vdW-DF2, r²SCAN+rVV10, optB88-vdW and RPBE. With shared crowding, 798 K. Any metal from the precursor by itself grows at this compound face's rates, though it would soon cover the face, so such growth may be false. The precursor's carbon has no sink in the model's main runs, so any that stays shuts the face, and limits the growth by assumption. A lack of deposition by the precursor alone, or a window's upper end, is therefore no sign that it's stable. In the other limit, if its carbon can also become graphite with no barrier, which may be too easy, the precursor alone still stops up to 650 °C in rev-vdW-DF2. Other residues, or fragments that don't reach bare C, can still shut the face, so that is no sign of stability either. Each functional takes free Co(acac)2 at its own lowest spin, with 1 unpaired electron in rev-vdW-DF2, but 3 in r²SCAN+rVV10. On the face they all began from rev-vdW-DF2's spin, so one that favours another may bind it too weakly, by up to several tenths of an eV. Near or below the simulated amounts of O*, DFT's layers rebuild the face or react, so their saturation is unsure, and a real face may go on reacting."}, {"member": "Co(acac)3", "note": "No temperature can be given in rev-vdW-DF2, r²SCAN+rVV10, optB88-vdW and RPBE. Any metal from the precursor by itself grows at this compound face's rates, though it would soon cover the face, so such growth may be false. The precursor's carbon has no sink in the model's main runs, so any that stays shuts the face, and limits the growth by assumption. A lack of deposition by the precursor alone, or a window's upper end, is therefore no sign that it's stable. In the other limit, if its carbon can also become graphite with no barrier, which may be too easy, the precursor alone still stops up to 650 °C in rev-vdW-DF2. Other residues, or fragments that don't reach bare C, can still shut the face, so that is no sign of stability either."}, {"member": "Co(iPr-amd)2", "note": "No temperature can be given in RPBE. Any metal from the precursor by itself grows at this compound face's rates, though it would soon cover the face, so such growth may be false. As the precursor lands, a ligand already lets go of much of its hold on the metal, so its binding includes that, and its first barriers aren't those of the whole molecule. Whether a search finds such a form is partly chance, and can make similar precursors' binding differ by over 2 eV. The precursor's carbon has no sink in the model's main runs, so any that stays shuts the face, and limits the growth by assumption. A lack of deposition by the precursor alone, or a window's upper end, is therefore no sign that it's stable. In the other limit, if its carbon can also become graphite with no barrier, which may be too easy, the precursor alone first goes on depositing at 250 °C in rev-vdW-DF2. Only bare C atoms and chains become graphite, so any other fragments can jam the face, and delay that by over 100 K. Each functional takes free Co(iPr-amd)2 at its own lowest spin, with 1 unpaired electron in rev-vdW-DF2, but 3 in r²SCAN+rVV10 and 3 in RPBE. On the face they all began from rev-vdW-DF2's spin, so one that favours another may bind it too weakly, by up to several tenths of an eV. Near or below the simulated amounts of N*, DFT's layers rebuild the face or react, so their saturation is unsure, and a real face may go on reacting.", "rev-vdW-DF2": 523.0, "optB88-vdW": 548.0}, {"member": "Co(iPr-dad)2", "note": "No temperature can be given in rev-vdW-DF2, r²SCAN+rVV10 and RPBE. Any metal from the precursor by itself grows at this compound face's rates, though it would soon cover the face, so such growth may be false. The precursor's carbon has no sink in the model's main runs, so any that stays shuts the face, and limits the growth by assumption. A lack of deposition by the precursor alone, or a window's upper end, is therefore no sign that it's stable. In the other limit, if its carbon can also become graphite with no barrier, which may be too easy, the precursor alone still stops up to 650 °C in rev-vdW-DF2. Other residues, or fragments that don't reach bare C, can still shut the face, so that is no sign of stability either.", "optB88-vdW": 873.0}, {"member": "Co(tmeda)Cl2", "note": "Any metal from the precursor by itself grows at this compound face's rates, though it would soon cover the face, so such growth may be false. As the precursor lands, a ligand already lets go of much of its hold on the metal, so its binding includes that, and its first barriers aren't those of the whole molecule. Whether a search finds such a form is partly chance, and can make similar precursors' binding differ by over 2 eV. The precursor's carbon has no sink in the model's main runs, so any that stays shuts the face, and limits the growth by assumption. A lack of deposition by the precursor alone, or a window's upper end, is therefore no sign that it's stable. In the other limit, if its carbon can also become graphite with no barrier, which may be too easy, the precursor alone first goes on depositing at 450 °C in rev-vdW-DF2. Only bare C atoms and chains become graphite, so any other fragments can jam the face, and delay that by over 100 K. Near or below the simulated amounts of Cl*, DFT's layers rebuild the face or react, so their saturation is unsure, and a real face may go on reacting.", "r²SCAN+rVV10": 748.0, "optB88-vdW": 773.0, "RPBE": 798.0}, {"member": "Co2(CO)8", "note": "Any metal from the precursor by itself grows at this compound face's rates, though it would soon cover the face, so such growth may be false. The precursor's carbon has no sink in the model's main runs, so any that stays shuts the face, and limits the growth by assumption. A lack of deposition by the precursor alone, or a window's upper end, is therefore no sign that it's stable. In the other limit, if its carbon can also become graphite with no barrier, which may be too easy, the precursor alone first goes on depositing at 275 °C in rev-vdW-DF2. Only bare C atoms and chains become graphite, so any other fragments can jam the face, and delay that by over 100 K.", "rev-vdW-DF2": 548.0, "r²SCAN+rVV10": 473.0, "optB88-vdW": 548.0, "RPBE": 548.0}, {"member": "CoCp(CO)2", "note": "No temperature can be given in RPBE. With shared crowding, 673 K. Any metal from the precursor by itself grows at this compound face's rates, though it would soon cover the face, so such growth may be false. The precursor's carbon has no sink in the model's main runs, so any that stays shuts the face, and limits the growth by assumption. A lack of deposition by the precursor alone, or a window's upper end, is therefore no sign that it's stable. In the other limit, if its carbon can also become graphite with no barrier, which may be too easy, the precursor alone first goes on depositing at 375 °C in rev-vdW-DF2. Only bare C atoms and chains become graphite, so any other fragments can jam the face, and delay that by over 100 K.", "rev-vdW-DF2": 648.0}]}, {"quantity": "the width of the film's window of self-limited growth up to 400 °C, in K (25 for each temperature in it)", "methods_and_checks": ["Our own mean-field simulations of thermal ALD on one face of the film, every 25 °C from 50 to 650 °C, with rate constants from plane-wave DFT: rev-vdW-DF2's structures and vibrations, and each functional's single points. Doses are 10 Pa of the precursor for 2 s and 100 Pa of each co-reactant for 10 s. optB88-vdW is close kin to rev-vdW-DF2, and RPBE has no dispersion, which can give a molecule a false barrier to landing. The model has only the film's own surface and buries free carbon only where a quantity says so, so it can miss the decomposition that ends a real window. It assumes that by-products never return, so that an uphill cycle can run, that a dose of Si or B limits itself, and that just one layer of a compound film can react in a cycle, and mixes freely. It also assumes that H and a co-reactant's own species don't crowd the precursor's, though in DFT's layers they do. Many windows rest on that, so a note gives rev-vdW-DF2's value with shared crowding where it differs. Each cycle has its own list of steps, whose choice can change a carbon-bearing precursor's growth hundreds of times, and decide whether there is any. A full layer can jam, since a step's products need their whole size in it, which can give a false lack of growth. Growth can be very sensitive to those sizes: making one residue 7% smaller cut one cycle's a hundredfold, and giving fragments that differ only in H their own sizes, in place of one, moved some onsets by over 200 K, in several functionals alike. Growth counts as the film's where it's near its composition, the precursor doesn't go on depositing with its residues, and no one foreign solid stays favoured, with over one atom a nm² of its foreign elements on the face, through all the doses (in unlimited growth, the precursor's) of the last cycle, or of most of the last ones where they swing. One usually is after some dose, so a real film may be impure. Growth doesn't count as self-limited where a longer dose of the precursor, or of a co-reactant with Al or Zn, was found to raise the deposit steeply, to several layers. All four functionals put every checked deposition from a halide, a carbonyl or RuO4 too far uphill, by about half of its enthalpy's mean size, so a lack of growth, or etching, may be false even where they agree. This model missed our pass mark against published processes (70% of each outcome right, and temperatures within 50 K, better than guessing their median and 75% in order). So did an earlier version, whose cases guided its changes. It ran at its own doses, on flat faces, and is fitted to no case, but wasn't built blind to any. Growth counted, self-limited or not, at any temperature that the paper tried, unless one foreign solid stayed favoured. The figures are rev-vdW-DF2's. Its new cases are too few for a pass. Of 6 processes that grew the metal, it grew it in 3, but all of those are just old cases with one more dose. In 6 that grew an oxide or a nitride, it grew no metal, but nothing else either. For 7 precursors, its temperatures of decomposition were a mean 219 K from the published ones (42% of the absolute temperature; +162 K with its sign), or 120 K (23%; +40 K) if their carbon can become graphite, against 85 K for guessing their median. Many of the published ones are only upper bounds, and one is disputed. On the old cases, which are no test of the changes, it grew the metal in 19 of the 24 that did (RPBE in 4, and rev-vdW-DF2 in 2 if every adsorbate crowds every other), and wrongly in 3 of the 11 that didn't. It was off by 78 K (16%; +58 K) in 18 lowest reported temperatures of growth, against 47 K for guessing, and by 267 K (50%; +255 K) in 8 of decomposition, or 126 K (24%; +37 K) with graphite, against 86 K. Temperatures outside 50 to 650 °C count as those ends, and without graphite 9 of the 15 precursors didn't decompose below 650 °C. Most of the processes that grew the metal burn the ligands of Ru, Rh or Ir, and none confirms the model's growth from a chloride, or of a silicide or an aluminide. The model also missed our pass mark on published processes for Co, Cu, Ni, Pt, W and four nitrides, with no silicide or aluminide among them. They were listed beforehand, but the model was then changed after runs on closely related cycles, and a few weren't calculated. In rev-vdW-DF2 it grew the metal in 13 of 15 that did (7 if every adsorbate crowds every other, and 4 in RPBE), though two of those were only a Cu precursor's own decomposition. The count stayed at 13 until more of nitrogen's steps were added, which made it 14, but that came after these results had been seen, so the gain is no test. It grew the metal in just 2 of 12 more that had been set aside as poorer tests. It grew a conducting nitride in 2 of 10 that did, and only from 450 °C. Of 28 that gave an oxide, another nitride or nothing, it wrongly grew the conductor in 11 (4 with that crowding), and nothing in 14. With O₂ or O₃ as the only co-reactant, all 12 processes of Co, Cu, Ni and W really gave oxides, but it gave the metal in 7. It was off by a mean 122 K (23% of the absolute temperature; +89 K with its sign) in 11 lowest reported temperatures of growth, most of all on the nitrides, against 79 K for guessing their median. In 11 temperatures of decomposition, many only bounds and none on Cu or Ni, it was off by 264 K (51%; +264 K), or 135 K (26%; +84 K) with graphite, against 66 K. Those figures count as 650 °C the 2 that didn't grow below that, and the 7 that didn't decompose (1 with graphite)."], "members": [{"member": "Co(CH2CHCH2)(CO)3", "note": "Any metal from the precursor by itself grows at this compound face's rates, though it would soon cover the face, so such growth may be false. The precursor's carbon has no sink in the model's main runs, so any that stays shuts the face, and limits the growth by assumption. A lack of deposition by the precursor alone, or a window's upper end, is therefore no sign that it's stable. In the other limit, if its carbon can also become graphite with no barrier, which may be too easy, the precursor alone first goes on depositing at 250 °C in rev-vdW-DF2. Only bare C atoms and chains become graphite, so any other fragments can jam the face, and delay that by over 100 K. In rev-vdW-DF2 at 400 °C a dose converts or removes nearly all of the main solid in the one layer within reach, so with a deeper reach it might go on.", "rev-vdW-DF2": 0.0, "r²SCAN+rVV10": 0.0, "optB88-vdW": 0.0, "RPBE": 0.0}, {"member": "Co(CO)3(NO)", "note": "The precursor's carbon has no sink in the model's main runs, so any that stays shuts the face, and limits the growth by assumption. A lack of deposition by the precursor alone, or a window's upper end, is therefore no sign that it's stable. In the other limit, if its carbon can also become graphite with no barrier, which may be too easy, the precursor alone still stops up to 650 °C in rev-vdW-DF2. Other residues, or fragments that don't reach bare C, can still shut the face, so that is no sign of stability either. Near or below the simulated amounts of O*, DFT's layers rebuild the face or react, so their saturation is unsure, and a real face may go on reacting.", "rev-vdW-DF2": 0.0, "r²SCAN+rVV10": 0.0, "optB88-vdW": 0.0, "RPBE": 0.0}, {"member": "Co(EtCp)2", "note": "Any metal from the precursor by itself grows at this compound face's rates, though it would soon cover the face, so such growth may be false. The precursor's carbon has no sink in the model's main runs, so any that stays shuts the face, and limits the growth by assumption. A lack of deposition by the precursor alone, or a window's upper end, is therefore no sign that it's stable. In the other limit, if its carbon can also become graphite with no barrier, which may be too easy, the precursor alone first goes on depositing at 350 °C in rev-vdW-DF2. Only bare C atoms and chains become graphite, so any other fragments can jam the face, and delay that by over 100 K.", "rev-vdW-DF2": 0.0, "r²SCAN+rVV10": 0.0, "optB88-vdW": 0.0, "RPBE": 0.0}, {"member": "Co(Me-amd)2", "note": "With shared crowding, 0 K. At 300 °C rev-vdW-DF2 favours solid C after Co(Me-amd)2, by 1.13 eV an atom. The model keeps such atoms on top, for another dose to remove, so a real film may be less pure, or that solid. Any metal from the precursor by itself grows at this compound face's rates, though it would soon cover the face, so such growth may be false. As the precursor lands, a ligand already lets go of much of its hold on the metal, so its binding includes that, and its first barriers aren't those of the whole molecule. Whether a search finds such a form is partly chance, and can make similar precursors' binding differ by over 2 eV. The precursor's carbon has no sink in the model's main runs, so any that stays shuts the face, and limits the growth by assumption. A lack of deposition by the precursor alone, or a window's upper end, is therefore no sign that it's stable. In the other limit, if its carbon can also become graphite with no barrier, which may be too easy, the precursor alone first goes on depositing at 250 °C in rev-vdW-DF2. Only bare C atoms and chains become graphite, so any other fragments can jam the face, and delay that by over 100 K. Each functional takes free Co(Me-amd)2 at its own lowest spin, with 1 unpaired electron in rev-vdW-DF2, but 3 in r²SCAN+rVV10. On the face they all began from rev-vdW-DF2's spin, so one that favours another may bind it too weakly, by up to several tenths of an eV. At 150 °C in rev-vdW-DF2 the cycles don't settle, but swing, and their mean is given. Such swings need the model's uniform layer, and may not be real. In rev-vdW-DF2 at 200 to 400 °C a dose converts or removes nearly all of the main solid in the one layer within reach, so with a deeper reach it might go on.", "rev-vdW-DF2": 50.0, "r²SCAN+rVV10": 0.0, "optB88-vdW": 25.0, "RPBE": 0.0}, {"member": "Co(acac)2", "note": "Any metal from the precursor by itself grows at this compound face's rates, though it would soon cover the face, so such growth may be false. The precursor's carbon has no sink in the model's main runs, so any that stays shuts the face, and limits the growth by assumption. A lack of deposition by the precursor alone, or a window's upper end, is therefore no sign that it's stable. In the other limit, if its carbon can also become graphite with no barrier, which may be too easy, the precursor alone still stops up to 650 °C in rev-vdW-DF2. Other residues, or fragments that don't reach bare C, can still shut the face, so that is no sign of stability either. Each functional takes free Co(acac)2 at its own lowest spin, with 1 unpaired electron in rev-vdW-DF2, but 3 in r²SCAN+rVV10. On the face they all began from rev-vdW-DF2's spin, so one that favours another may bind it too weakly, by up to several tenths of an eV. Near or below the simulated amounts of O*, DFT's layers rebuild the face or react, so their saturation is unsure, and a real face may go on reacting.", "rev-vdW-DF2": 0.0, "r²SCAN+rVV10": 0.0, "optB88-vdW": 0.0, "RPBE": 0.0}, {"member": "Co(acac)3", "note": "Any metal from the precursor by itself grows at this compound face's rates, though it would soon cover the face, so such growth may be false. The precursor's carbon has no sink in the model's main runs, so any that stays shuts the face, and limits the growth by assumption. A lack of deposition by the precursor alone, or a window's upper end, is therefore no sign that it's stable. In the other limit, if its carbon can also become graphite with no barrier, which may be too easy, the precursor alone still stops up to 650 °C in rev-vdW-DF2. Other residues, or fragments that don't reach bare C, can still shut the face, so that is no sign of stability either.", "rev-vdW-DF2": 0.0, "r²SCAN+rVV10": 0.0, "optB88-vdW": 0.0, "RPBE": 0.0}, {"member": "Co(iPr-amd)2", "note": "Any metal from the precursor by itself grows at this compound face's rates, though it would soon cover the face, so such growth may be false. As the precursor lands, a ligand already lets go of much of its hold on the metal, so its binding includes that, and its first barriers aren't those of the whole molecule. Whether a search finds such a form is partly chance, and can make similar precursors' binding differ by over 2 eV. The precursor's carbon has no sink in the model's main runs, so any that stays shuts the face, and limits the growth by assumption. A lack of deposition by the precursor alone, or a window's upper end, is therefore no sign that it's stable. In the other limit, if its carbon can also become graphite with no barrier, which may be too easy, the precursor alone first goes on depositing at 250 °C in rev-vdW-DF2. Only bare C atoms and chains become graphite, so any other fragments can jam the face, and delay that by over 100 K. Each functional takes free Co(iPr-amd)2 at its own lowest spin, with 1 unpaired electron in rev-vdW-DF2, but 3 in r²SCAN+rVV10 and 3 in RPBE. On the face they all began from rev-vdW-DF2's spin, so one that favours another may bind it too weakly, by up to several tenths of an eV. Growth counts as self-limited at 325 to 400 °C in rev-vdW-DF2; 425 to 475 °C in r²SCAN+rVV10; 325 to 425 °C in optB88-vdW, though it's unlimited at a lower temperature. Only thresholds tell the two apart, so it may still rise in step with the dose. Near or below the simulated amounts of N*, DFT's layers rebuild the face or react, so their saturation is unsure, and a real face may go on reacting.", "rev-vdW-DF2": 0.0, "r²SCAN+rVV10": 0.0, "optB88-vdW": 0.0, "RPBE": 0.0}, {"member": "Co(iPr-dad)2", "note": "Any metal from the precursor by itself grows at this compound face's rates, though it would soon cover the face, so such growth may be false. The precursor's carbon has no sink in the model's main runs, so any that stays shuts the face, and limits the growth by assumption. A lack of deposition by the precursor alone, or a window's upper end, is therefore no sign that it's stable. In the other limit, if its carbon can also become graphite with no barrier, which may be too easy, the precursor alone still stops up to 650 °C in rev-vdW-DF2. Other residues, or fragments that don't reach bare C, can still shut the face, so that is no sign of stability either.", "rev-vdW-DF2": 0.0, "r²SCAN+rVV10": 0.0, "optB88-vdW": 0.0, "RPBE": 0.0}, {"member": "Co(tmeda)Cl2", "note": "With shared crowding, 150 K. At 300 °C rev-vdW-DF2 favours solid C after SiH3N(CH3)2, by 0.87 eV an atom. The model keeps such atoms on top, for another dose to remove, so a real film may be less pure, or that solid. Any metal from the precursor by itself grows at this compound face's rates, though it would soon cover the face, so such growth may be false. As the precursor lands, a ligand already lets go of much of its hold on the metal, so its binding includes that, and its first barriers aren't those of the whole molecule. Whether a search finds such a form is partly chance, and can make similar precursors' binding differ by over 2 eV. The precursor's carbon has no sink in the model's main runs, so any that stays shuts the face, and limits the growth by assumption. A lack of deposition by the precursor alone, or a window's upper end, is therefore no sign that it's stable. In the other limit, if its carbon can also become graphite with no barrier, which may be too easy, the precursor alone first goes on depositing at 450 °C in rev-vdW-DF2. Only bare C atoms and chains become graphite, so any other fragments can jam the face, and delay that by over 100 K. At 200 °C in rev-vdW-DF2 the cycles don't settle, but swing, and their mean is given. Such swings need the model's uniform layer, and may not be real. In rev-vdW-DF2 at 200 to 400 °C a dose converts or removes nearly all of the main solid in the one layer within reach, so with a deeper reach it might go on. Near or below the simulated amounts of Cl*, DFT's layers rebuild the face or react, so their saturation is unsure, and a real face may go on reacting.", "rev-vdW-DF2": 225.0, "optB88-vdW": 200.0, "RPBE": 0.0}, {"member": "Co2(CO)8", "note": "Any metal from the precursor by itself grows at this compound face's rates, though it would soon cover the face, so such growth may be false. The precursor's carbon has no sink in the model's main runs, so any that stays shuts the face, and limits the growth by assumption. A lack of deposition by the precursor alone, or a window's upper end, is therefore no sign that it's stable. In the other limit, if its carbon can also become graphite with no barrier, which may be too easy, the precursor alone first goes on depositing at 275 °C in rev-vdW-DF2. Only bare C atoms and chains become graphite, so any other fragments can jam the face, and delay that by over 100 K. In rev-vdW-DF2 at 375 °C a dose converts or removes nearly all of the main solid in the one layer within reach, so with a deeper reach it might go on.", "rev-vdW-DF2": 0.0, "r²SCAN+rVV10": 0.0, "optB88-vdW": 0.0, "RPBE": 0.0}, {"member": "CoCl2", "note": "With shared crowding, 0 K. At 250 °C rev-vdW-DF2 favours solid CoCl2 after CoCl2, by 0.08 eV an atom. The model keeps such atoms on top, for another dose to remove, so a real film may be less pure, or that solid. For this halide the functionals may err downhill. rev-vdW-DF2's enthalpy of 1/2 [CoCl2]2(g) → Co(s) + Cl2(g) at 25 °C is 0.99 eV, 40% under ωB97M-V's 1.66 (which uses the metal's measured sublimation), and optB88-vdW's is near it. So their growth, above all by the precursor alone, may be false or begin too cold. Any metal from the precursor by itself grows at this compound face's rates, though it would soon cover the face, so such growth may be false. In rev-vdW-DF2 CoCl2's dose is over 10,000 times its vapour pressure at 50 to 225 °C, so it would probably just condense there. The model doesn't let it, so any growth there may be false. Growth counts as self-limited at 625 to 650 °C in r²SCAN+rVV10, though it's unlimited at a lower temperature. Only thresholds tell the two apart, so it may still rise in step with the dose. At 175 to 200 °C in rev-vdW-DF2; 250 °C in r²SCAN+rVV10; 225 °C in optB88-vdW the cycles don't settle, but swing, and their mean is given. Such swings need the model's uniform layer, and may not be real. In rev-vdW-DF2 at 175 to 400 °C a dose converts or removes nearly all of the main solid in the one layer within reach, so with a deeper reach it might go on. Near or below the simulated amounts of Cl*, DFT's layers rebuild the face or react, so their saturation is unsure, and a real face may go on reacting.", "r²SCAN+rVV10": 175.0, "optB88-vdW": 50.0, "RPBE": 0.0}, {"member": "CoCp(CO)2", "note": "Any metal from the precursor by itself grows at this compound face's rates, though it would soon cover the face, so such growth may be false. The precursor's carbon has no sink in the model's main runs, so any that stays shuts the face, and limits the growth by assumption. A lack of deposition by the precursor alone, or a window's upper end, is therefore no sign that it's stable. In the other limit, if its carbon can also become graphite with no barrier, which may be too easy, the precursor alone first goes on depositing at 375 °C in rev-vdW-DF2. Only bare C atoms and chains become graphite, so any other fragments can jam the face, and delay that by over 100 K.", "rev-vdW-DF2": 0.0, "r²SCAN+rVV10": 0.0, "optB88-vdW": 0.0, "RPBE": 0.0}, {"member": "CoH(PF3)4", "note": "Any metal from the precursor by itself grows at this compound face's rates, though it would soon cover the face, so such growth may be false. Growth counts as self-limited at 425 to 600 °C in optB88-vdW, though it's unlimited at a lower temperature. Only thresholds tell the two apart, so it may still rise in step with the dose.", "rev-vdW-DF2": 0.0, "r²SCAN+rVV10": 0.0, "optB88-vdW": 0.0, "RPBE": 0.0}]}]}